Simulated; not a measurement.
{"series": "Diffusion of O in place of N, with one N vacancy, along grain boundaries of TaN (WC type)", "what_changes": "the boundary", "about": "These values are gathered from the members' own records, and the series may have further members that aren't given here. A pair of members is compared in the methods that have both. The methods disagree on it if two put it in opposite orders, each by more than any stated margin, and it's otherwise too close to tell if one is within that margin. Signs are counted likewise. A percentage is null where the mean size is within the margin. Agreement between methods doesn't show that they're right.", "quantities": [{"quantity": "migration barrier in the easiest direction, in eV", "methods_and_checks": ["r²SCAN forms and saddles in the DFT code, from a learned potential's search, with the other methods as single points on those structures, scaled to their own lattices. They're at 0 K, with one defect in a small periodic cell. Each migration barrier counts from the lowest state in its own cell, so a boundary that binds the mover can have a higher one than the crystal and still carry more. A migration barrier leaves out the cost of forming the defect. No antisites were sought. Too few measurements could be compared to pass or fail our migration barriers in conducting compounds. The mean error of r²SCAN was 1.56 eV for 3 loosely measured activation energies of guests in films of TiN (205% of their size, with all of ours too high). Such measurements disagree widely, and a film may have open gaps between its grains."], "members": [{"member": "(0001) twin boundary", "r²SCAN": 3.79, "PBEsol": 3.74, "RPBE": 3.33}, {"member": "(10-12) twin boundary", "note": "For O in place of N, with one N vacancy, at the boundary: the final single point at its highest point along [1-210] is magnetic, which lowers it by 0.06 eV in r²SCAN, and it wasn't relaxed in that state.", "r²SCAN": 3.53, "PBEsol": 3.53, "RPBE": 3.24}, {"member": "(10-11) twin boundary", "r²SCAN": 2.97, "PBEsol": 2.68, "RPBE": 2.5}, {"member": "Σ7 (21-30) twin boundary", "r²SCAN": 3.96, "PBEsol": 3.7, "RPBE": 3.58}, {"member": "Σ13 (31-40) twin boundary", "r²SCAN": 4.77, "PBEsol": 4.63, "RPBE": 4.3}, {"member": "(10-13) twin boundary", "r²SCAN": 2.68, "PBEsol": 2.7, "RPBE": 2.36}, {"member": "(11-21) twin boundary", "r²SCAN": 3.47, "PBEsol": 3.58, "RPBE": 3.04}, {"member": "(11-22) twin boundary", "r²SCAN": 2.56, "PBEsol": 2.42, "RPBE": 2.31}], "agreement": {"margin": 0.05, "all methods": {"on_each_member's_sign": {"agree": 8, "disagree": 0}, "on_each_pair's_order": {"agree": 24, "disagree": 0, "too_close_to_tell": 4}}, "PBEsol against r²SCAN": {"on_each_member's_sign": {"agree": 8, "disagree": 0}, "on_each_pair's_order": {"agree": 25, "disagree": 0, "too_close_to_tell": 3}, "mean_difference": -0.0937, "mean_absolute_difference_as_percent_of_the_mean_size": 3.6, "mean_absolute_difference_in_changes_between_members_as_percent_of_their_mean_size": 19.3}, "RPBE against r²SCAN": {"on_each_member's_sign": {"agree": 8, "disagree": 0}, "on_each_pair's_order": {"agree": 27, "disagree": 0, "too_close_to_tell": 1}, "mean_difference": -0.384, "mean_absolute_difference_as_percent_of_the_mean_size": 11.1, "mean_absolute_difference_in_changes_between_members_as_percent_of_their_mean_size": 11.9}}}, {"quantity": "segregation energy of the lowest state, in eV (negative where it's bound)", "methods_and_checks": [{"for": ["(0001) twin boundary"], "about": "r²SCAN forms and saddles in the DFT code, from a learned potential's search, with the other methods as single points on those structures, scaled to their own lattices. They're at 0 K, with one defect in a small periodic cell. Each migration barrier counts from the lowest state in its own cell, so a boundary that binds the mover can have a higher one than the crystal and still carry more. A migration barrier leaves out the cost of forming the defect. No antisites were sought. Too few measurements could be compared to pass or fail our migration barriers in conducting compounds. The mean error of r²SCAN was 1.56 eV for 3 loosely measured activation energies of guests in films of TiN (205% of their size, with all of ours too high). Such measurements disagree widely, and a film may have open gaps between its grains."}, {"for": ["(10-12) twin boundary", "(10-11) twin boundary", "Σ7 (21-30) twin boundary", "Σ13 (31-40) twin boundary", "(10-13) twin boundary", "(11-21) twin boundary", "(11-22) twin boundary"], "about": "r²SCAN forms and saddles in the DFT code, from a learned potential's search, with the other methods as single points on those structures, scaled to their own lattices. They're at 0 K, with one defect in a small periodic cell. Each migration barrier counts from the lowest state in its own cell, so a boundary that binds the mover can have a higher one than the crystal and still carry more. A migration barrier leaves out the cost of forming the defect. No antisites were sought. Too few measurements could be compared to pass or fail our migration barriers in conducting compounds. The mean error of r²SCAN was 1.56 eV for 3 loosely measured activation energies of guests in films of TiN (205% of their size, with all of ours too high). Such measurements disagree widely, and a film may have open gaps between its grains. The perfect crystal's energy, from which a segregation energy counts, is corrected to a cell of 432 sites, by r²SCAN's change there, in every method. "}], "members": [{"member": "(0001) twin boundary", "r²SCAN": -1.77, "PBEsol": -1.88, "RPBE": -1.79}, {"member": "(10-12) twin boundary", "note": "For O in place of N, with one N vacancy, at the boundary: the final single point at its highest point along [1-210] is magnetic, which lowers it by 0.06 eV in r²SCAN, and it wasn't relaxed in that state.", "r²SCAN": -3.11, "PBEsol": -2.94, "RPBE": -2.88}, {"member": "(10-11) twin boundary", "r²SCAN": -2.06, "PBEsol": -2.03, "RPBE": -1.87}, {"member": "Σ7 (21-30) twin boundary", "r²SCAN": -4.38, "PBEsol": -4.18, "RPBE": -3.96}, {"member": "Σ13 (31-40) twin boundary", "r²SCAN": -3.86, "PBEsol": -3.76, "RPBE": -3.6}, {"member": "(10-13) twin boundary", "r²SCAN": -4.23, "PBEsol": -3.96, "RPBE": -3.91}, {"member": "(11-21) twin boundary", "r²SCAN": -2.32, "PBEsol": -2.32, "RPBE": -2.2}, {"member": "(11-22) twin boundary", "r²SCAN": -2.52, "PBEsol": -2.38, "RPBE": -2.27}], "agreement": {"margin": 0.05, "all methods": {"on_each_member's_sign": {"agree": 8, "disagree": 0}, "on_each_pair's_order": {"agree": 27, "disagree": 0, "too_close_to_tell": 1}}, "PBEsol against r²SCAN": {"on_each_member's_sign": {"agree": 8, "disagree": 0}, "on_each_pair's_order": {"agree": 28, "disagree": 0}, "mean_difference": 0.1, "mean_absolute_difference_as_percent_of_the_mean_size": 4.2, "mean_absolute_difference_in_changes_between_members_as_percent_of_their_mean_size": 12.0}, "RPBE against r²SCAN": {"on_each_member's_sign": {"agree": 8, "disagree": 0}, "on_each_pair's_order": {"agree": 27, "disagree": 0, "too_close_to_tell": 1}, "mean_difference": 0.221, "mean_absolute_difference_as_percent_of_the_mean_size": 7.5, "mean_absolute_difference_in_changes_between_members_as_percent_of_their_mean_size": 12.6}}}, {"quantity": "migration barrier in the easiest direction less the perfect crystal's, in eV", "methods_and_checks": ["r²SCAN forms and saddles in the DFT code, from a learned potential's search, with the other methods as single points on those structures, scaled to their own lattices. They're at 0 K, with one defect in a small periodic cell. Each migration barrier counts from the lowest state in its own cell, so a boundary that binds the mover can have a higher one than the crystal and still carry more. A migration barrier leaves out the cost of forming the defect. No antisites were sought. Too few measurements could be compared to pass or fail our migration barriers in conducting compounds. The mean error of r²SCAN was 1.56 eV for 3 loosely measured activation energies of guests in films of TiN (205% of their size, with all of ours too high). Such measurements disagree widely, and a film may have open gaps between its grains."], "members": [{"member": "(0001) twin boundary", "r²SCAN": -0.28, "PBEsol": 0.08, "RPBE": -0.19}, {"member": "(10-12) twin boundary", "note": "For O in place of N, with one N vacancy, at the boundary: the final single point at its highest point along [1-210] is magnetic, which lowers it by 0.06 eV in r²SCAN, and it wasn't relaxed in that state.", "r²SCAN": -0.55, "PBEsol": -0.13, "RPBE": -0.28}, {"member": "(10-11) twin boundary", "r²SCAN": -1.1, "PBEsol": -0.98, "RPBE": -1.02}, {"member": "Σ7 (21-30) twin boundary", "r²SCAN": -0.11, "PBEsol": 0.04, "RPBE": 0.06}, {"member": "Σ13 (31-40) twin boundary", "r²SCAN": 0.69, "PBEsol": 0.97, "RPBE": 0.78}, {"member": "(10-13) twin boundary", "r²SCAN": -1.39, "PBEsol": -0.96, "RPBE": -1.16}, {"member": "(11-21) twin boundary", "r²SCAN": -0.6, "PBEsol": -0.09, "RPBE": -0.48}, {"member": "(11-22) twin boundary", "r²SCAN": -1.52, "PBEsol": -1.24, "RPBE": -1.21}], "agreement": {"margin": 0.05, "all methods": {"on_each_member's_sign": {"agree": 6, "disagree": 2}, "on_each_pair's_order": {"agree": 24, "disagree": 0, "too_close_to_tell": 4}}, "PBEsol against r²SCAN": {"on_each_member's_sign": {"agree": 6, "disagree": 1, "too_close_to_tell": 1}, "on_each_pair's_order": {"agree": 25, "disagree": 0, "too_close_to_tell": 3}, "mean_difference": 0.319, "mean_absolute_difference_as_percent_of_the_mean_size": 40.9, "mean_absolute_difference_in_changes_between_members_as_percent_of_their_mean_size": 19.0}, "RPBE against r²SCAN": {"on_each_member's_sign": {"agree": 7, "disagree": 1}, "on_each_pair's_order": {"agree": 26, "disagree": 0, "too_close_to_tell": 2}, "mean_difference": 0.17, "mean_absolute_difference_as_percent_of_the_mean_size": 21.8, "mean_absolute_difference_in_changes_between_members_as_percent_of_their_mean_size": 12.2}}}, {"quantity": "activation energy of that mover's dilute flux in the easiest direction less the perfect crystal's, in eV (with the segregation energy counted)", "methods_and_checks": [{"for": ["(0001) twin boundary"], "about": "r²SCAN forms and saddles in the DFT code, from a learned potential's search, with the other methods as single points on those structures, scaled to their own lattices. They're at 0 K, with one defect in a small periodic cell. Each migration barrier counts from the lowest state in its own cell, so a boundary that binds the mover can have a higher one than the crystal and still carry more. A migration barrier leaves out the cost of forming the defect. No antisites were sought. Too few measurements could be compared to pass or fail our migration barriers in conducting compounds. The mean error of r²SCAN was 1.56 eV for 3 loosely measured activation energies of guests in films of TiN (205% of their size, with all of ours too high). Such measurements disagree widely, and a film may have open gaps between its grains."}, {"for": ["(10-12) twin boundary", "(10-11) twin boundary", "Σ7 (21-30) twin boundary", "Σ13 (31-40) twin boundary", "(10-13) twin boundary", "(11-21) twin boundary", "(11-22) twin boundary"], "about": "r²SCAN forms and saddles in the DFT code, from a learned potential's search, with the other methods as single points on those structures, scaled to their own lattices. They're at 0 K, with one defect in a small periodic cell. Each migration barrier counts from the lowest state in its own cell, so a boundary that binds the mover can have a higher one than the crystal and still carry more. A migration barrier leaves out the cost of forming the defect. No antisites were sought. Too few measurements could be compared to pass or fail our migration barriers in conducting compounds. The mean error of r²SCAN was 1.56 eV for 3 loosely measured activation energies of guests in films of TiN (205% of their size, with all of ours too high). Such measurements disagree widely, and a film may have open gaps between its grains. The perfect crystal's energy, from which a segregation energy counts, is corrected to a cell of 432 sites, by r²SCAN's change there, in every method. "}], "members": [{"member": "(0001) twin boundary", "r²SCAN": -2.06, "PBEsol": -1.81, "RPBE": -1.98}, {"member": "(10-12) twin boundary", "note": "For O in place of N, with one N vacancy, at the boundary: the final single point at its highest point along [1-210] is magnetic, which lowers it by 0.06 eV in r²SCAN, and it wasn't relaxed in that state.", "r²SCAN": -3.66, "PBEsol": -3.07, "RPBE": -3.16}, {"member": "(10-11) twin boundary", "r²SCAN": -3.17, "PBEsol": -3.01, "RPBE": -2.89}, {"member": "Σ7 (21-30) twin boundary", "r²SCAN": -4.5, "PBEsol": -4.14, "RPBE": -3.9}, {"member": "Σ13 (31-40) twin boundary", "r²SCAN": -3.17, "PBEsol": -2.79, "RPBE": -2.82}, {"member": "(10-13) twin boundary", "r²SCAN": -5.63, "PBEsol": -4.92, "RPBE": -5.07}, {"member": "(11-21) twin boundary", "r²SCAN": -2.92, "PBEsol": -2.4, "RPBE": -2.69}, {"member": "(11-22) twin boundary", "r²SCAN": -4.03, "PBEsol": -3.62, "RPBE": -3.48}], "agreement": {"margin": 0.05, "all methods": {"on_each_member's_sign": {"agree": 8, "disagree": 0}, "on_each_pair's_order": {"agree": 27, "disagree": 0, "too_close_to_tell": 1}}, "PBEsol against r²SCAN": {"on_each_member's_sign": {"agree": 8, "disagree": 0}, "on_each_pair's_order": {"agree": 27, "disagree": 0, "too_close_to_tell": 1}, "mean_difference": 0.423, "mean_absolute_difference_as_percent_of_the_mean_size": 11.6, "mean_absolute_difference_in_changes_between_members_as_percent_of_their_mean_size": 16.9}, "RPBE against r²SCAN": {"on_each_member's_sign": {"agree": 8, "disagree": 0}, "on_each_pair's_order": {"agree": 27, "disagree": 0, "too_close_to_tell": 1}, "mean_difference": 0.394, "mean_absolute_difference_as_percent_of_the_mean_size": 10.8, "mean_absolute_difference_in_changes_between_members_as_percent_of_their_mean_size": 17.4}}}]}